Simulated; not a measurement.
{"subject": "Diffusion of W along the coincidence interface of Ru(0001) with Si-terminated 3C-SiC(111)", "series": ["Solutes and the host's own atoms diffusing along the coincidence interface of Ru(0001) with Si-terminated 3C-SiC(111), in which the moving element changes", "Diffusion of W along interfaces of Ru (hcp), in which the liner or cap changes"], "method": "Plane-wave PAW r²SCAN, at a cutoff of 450 eV, with no spin–orbit coupling, zero-point energy, tunnelling or entropy. The periodic cell has 156 sites and one defect, 9.4 Å from its images. Its size is fixed, as are the atoms at its second interface, 14.8 Å away through the Ru and 10.3 Å on the other side. The perfect crystal's cell has 96 sites, and meshes that are about as dense. A learned potential proposed the defect's forms and the hops between them, some of several atoms at once, from 4.5 Å into the Ru, where heights are negative, to 1.0 Å beyond the interface. The guest wasn't tried on the sites of the SiC or inside that, where it may lie lower. An optimiser of ours then relaxed on r²SCAN's forces the forms that might be lowest, and the forms and saddles of the lowest routes, aiming at 0.03 eV/Å, on 6 k-points and with a Gaussian smearing of 0.25 eV. Those runs had no spin. Hops in which atoms pass from site to site in a ring round the cell were left out. Each relaxed hop was traced from end to end, in steps that move no atom by more than about 1 Å, so a short one may have no points but its ends and its top. No frequencies were calculated. Each energy is a single point on 31 k-points, with a search for lower electronic states, extrapolated from a smearing of 0.15 eV. There the program solves a few k-points and interpolates to the rest, and the search's trials take a coarser mesh. The other methods are such single points on r²SCAN's deciding structures, on 31 k-points, scaled to their own volume of Ru: PBEsol (390 eV, lengths × 0.9954) and RPBE (390 eV, lengths × 1.0116). Lengths, charges and moments are r²SCAN's. A route is a chain of hops that carries W on without end, at least partly along the named direction, and its migration barrier is its highest point over that defect's lowest form. A guest and its vacancy or extra atom travel together, within about half the cell's width, so routes on which they part are left out. Each activation energy counts from the lowest state in its own cell, so where the interface binds the mover it can have a higher one than the crystal and still carry more. An activation energy adds the cost of forming that defect from the lowest state of W in the same cell, with the host's atoms taken from or given to the perfect crystal.", "known_errors": "In random cases without a gap, a second search, twice as hard and on another potential, changed the easiest direction's value by 0.03 eV on average (2% of the mean value), and by over 0.1 eV in 4 of 32, and the other direction's by 0.02 eV on average (1% of the mean value), and by over 0.1 eV in 3 of 32. In tests, mostly of metals' grain boundaries, a new search in a cell of about twice the area changed the easiest direction's value by 0.15 eV on average (8% of the mean value), and by over 0.1 eV in 7 of 12, and the other direction's by 0.13 eV on average (6% of the mean value), and by over 0.1 eV in 3 of 11. One ordered boundary or interface at 0 K isn't a real one, which is more disordered and has many routes.", "lab_check": "This sort missed its lab check, of activation energies along wires' interfaces. Differences between liners or caps were off by 0.39 eV, or 128% of their measured size. Real liners and caps are often amorphous, and ours are crystals.", "clean_interface": {"method": "r²SCAN", "surface_cells_of_wire_and_partner": [4, 3], "angle_between_their_shortest_lattice_vectors_deg": 30.0, "wire_strain_percent": 0, "partner_principal_strains_percent": [1.4, 1.4], "wire_thickness_A": 14.8, "partner_thickness_A": 10.3, "wire_atoms_in_a_full_layer": 12, "wire_atoms_added_at_the_interface": 0, "wires_outer_layers": [{"atoms": 12, "spacing_from_the_partners_first_layer_A": 2.27}], "pairs_across_the_interface": {"Ru-C": {"shortest_A": 2.71}, "Ru-Si": {"shortest_A": 2.44, "within_3.08_A": {"pairs_per_nm2": 23.7, "mean_A": 2.65}}}, "work_of_separation_J_m2": 4.11, "work_of_parting_one_layer_within_the_wire_J_m2": 5.15, "found_by": "learned potentials' searches over translations and the number of the wire's atoms, with the lowest forms relaxed in r²SCAN. The orientation and termination were chosen, and the interface was kept sharp."}, "in_the_perfect_crystal": [{"defect": "W on a site", "searched": {"PET-MAD": {"starts": 5, "forms": 1}, "r²SCAN": {"forms": 1}}, "forms": [{"form": "A", "W": {"neighbours_A": {"Ru": [2.65, 2.65, 2.65, 2.65, 2.65, 2.65, 2.72, 2.72, 2.72, 2.72, 2.72, 2.72]}, "next_atom_beyond_those_A": 3.78, "Voronoi_volume_A3": 13.7, "from_the_nearest_Ru_site_A": 0.0, "Bader_charge_e": 0.91}, "over_the_lowest_form_eV": {"r²SCAN": 0.0}}], "lowest_form_over_the_lowest_state_of_W_here_eV": {"r²SCAN": 0.0, "PBEsol": 0.0, "RPBE": 0.0}}, {"defect": "W in place of Ru, with one Ru vacancy", "searched": {"PET-MAD": {"starts": 40, "forms": 15, "paths": 51}, "r²SCAN": {"forms": 11, "paths": 4, "further_tops_looked_at": 9}}, "forms": [{"form": "A", "W": {"neighbours_A": {"Ru": [2.65, 2.65, 2.65, 2.65, 2.65, 2.65, 2.72, 2.72, 2.72, 2.72, 2.73, 2.74]}, "next_atom_beyond_those_A": 3.77, "Voronoi_volume_A3": 13.7, "from_the_nearest_Ru_site_A": 0.0, "Bader_charge_e": 0.93}, "emptiest_Ru_site_before_it_was_emptied": {"neighbours_A": {"Ru": [2.64, 2.64, 2.64, 2.64, 2.64, 2.64, 2.7, 2.7, 2.7, 2.7, 2.7, 2.7]}, "next_atom_beyond_those_A": 3.78, "Voronoi_volume_A3": 13.5}, "nearest_atom_to_that_site_now_A": 2.61, "W_to_that_A": 5.41, "over_the_lowest_form_eV": {"r²SCAN": 0.0}}, {"form": "B", "W": {"neighbours_A": {"Ru": [2.63, 2.63, 2.64, 2.64, 2.68, 2.68, 2.68, 2.72, 2.72, 2.77, 2.77]}, "next_atom_beyond_those_A": 3.72, "Voronoi_volume_A3": 14.9, "from_the_nearest_Ru_site_A": 0.08, "Bader_charge_e": 0.89}, "emptiest_Ru_site_before_it_was_emptied": {"neighbours_A": {"Ru": [2.64, 2.64, 2.64, 2.64, 2.64, 2.64, 2.7, 2.7, 2.7, 2.7, 2.7, 2.7]}, "next_atom_beyond_those_A": 3.78, "Voronoi_volume_A3": 13.5}, "nearest_atom_to_that_site_now_A": 2.57, "W_to_that_A": 2.57, "over_the_lowest_form_eV": {"r²SCAN": 0.04}}, {"form": "C", "W": {"neighbours_A": {"Ru": [2.65, 2.65, 2.65, 2.65, 2.65, 2.66, 2.71, 2.72, 2.72, 2.72, 2.72, 2.76]}, "next_atom_beyond_those_A": 3.77, "Voronoi_volume_A3": 13.7, "from_the_nearest_Ru_site_A": 0.0, "Bader_charge_e": 0.91}, "emptiest_Ru_site_before_it_was_emptied": {"neighbours_A": {"Ru": [2.64, 2.64, 2.64, 2.64, 2.64, 2.64, 2.7, 2.7, 2.7, 2.7, 2.7, 2.7]}, "next_atom_beyond_those_A": 3.78, "Voronoi_volume_A3": 13.5}, "nearest_atom_to_that_site_now_A": 2.6, "W_to_that_A": 4.65, "over_the_lowest_form_eV": {"r²SCAN": 0.07}}, {"form": "D", "W": {"neighbours_A": {"Ru": [2.65, 2.65, 2.65, 2.65, 2.66, 2.66, 2.72, 2.72, 2.72, 2.72, 2.73, 2.73]}, "next_atom_beyond_those_A": 3.78, "Voronoi_volume_A3": 13.7, "from_the_nearest_Ru_site_A": 0.0, "Bader_charge_e": 0.91}, "emptiest_Ru_site_before_it_was_emptied": {"neighbours_A": {"Ru": [2.64, 2.64, 2.64, 2.64, 2.64, 2.64, 2.7, 2.7, 2.7, 2.7, 2.7, 2.7]}, "next_atom_beyond_those_A": 3.78, "Voronoi_volume_A3": 13.5}, "nearest_atom_to_that_site_now_A": 2.61, "W_to_that_A": 6.02, "over_the_lowest_form_eV": {"r²SCAN": 0.08}}], "lowest_form_over_the_lowest_state_of_W_here_eV": {"r²SCAN": 2.81, "PBEsol": 3.04, "RPBE": 2.65}, "main_hops": [{"hop": 1, "between_forms": ["B", "B"], "atoms_that_move_A": [["W", 2.49]], "W_at_the_top": {"neighbours_A": {"Ru": [2.45, 2.45, 2.45, 2.46]}, "next_atom_beyond_those_A": 2.98, "Voronoi_volume_A3": 17.3, "Bader_charge_e": 0.87}, "top_over_its_two_ends_eV": {"r²SCAN": [1.81, 1.81]}, "top_over_the_lowest_form_eV": {"r²SCAN": 1.85}}, {"hop": 2, "between_forms": ["C", "B"], "atoms_that_move_A": [["Ru", 2.67]], "Ru_at_the_top": {"neighbours_A": {"Ru": [2.4, 2.44, 2.44, 2.54, 2.79, 2.8, 2.83, 2.84]}, "next_atom_beyond_those_A": 3.45, "Voronoi_volume_A3": 16.7, "Bader_charge_e": 0.08}, "top_over_its_two_ends_eV": {"r²SCAN": [2.29, 2.33]}, "top_over_the_lowest_form_eV": {"r²SCAN": 2.37}}, {"hop": 3, "between_forms": ["D", "A"], "atoms_that_move_A": [["Ru", 2.57]], "Ru_at_the_top": {"neighbours_A": {"Ru": [2.45, 2.45, 2.45, 2.45]}, "next_atom_beyond_those_A": 2.94, "Voronoi_volume_A3": 17.2, "Bader_charge_e": 0.08}, "top_over_its_two_ends_eV": {"r²SCAN": [2.3, 2.38]}, "top_over_the_lowest_form_eV": {"r²SCAN": 2.38}}, {"hop": 4, "between_forms": ["D", "C"], "atoms_that_move_A": [["Ru", 2.69]], "Ru_at_the_top": {"neighbours_A": {"Ru": [2.39, 2.44, 2.44, 2.55, 2.8, 2.81, 2.81, 2.82]}, "next_atom_beyond_those_A": 3.47, "Voronoi_volume_A3": 16.7, "Bader_charge_e": 0.09}, "top_over_its_two_ends_eV": {"r²SCAN": [2.38, 2.38]}, "top_over_the_lowest_form_eV": {"r²SCAN": 2.46}}], "lowest_route_in_any_direction": {"hops_in_a_repeat": 14, "repeat_A": 4.26, "highest_hop": 4, "migration_barrier_eV": {"r²SCAN": 2.46, "PBEsol": 2.52, "RPBE": 2.26}}}, {"defect": "W as an interstitial, or on a site beside an interstitial Ru atom", "not_calculated": "The learned potential put this defect's forms, and any routes that it found, over 1 eV above another's."}], "at_the_interface": [{"defect": "W on a site", "searched": {"PET-OMAD": {"starts": 20, "forms": 4}, "r²SCAN": {"forms": 1}}, "forms": [{"form": "A", "W": {"height_A": -0.95, "neighbours_A": {"C": [2.58], "Ru": [2.67, 2.67, 2.67, 2.76, 2.76, 2.76, 2.76, 2.76, 2.76], "Si": [2.82, 2.82, 2.82]}, "next_atom_beyond_those_A": 3.86, "Voronoi_volume_A3": 14.4, "from_the_nearest_Ru_site_A": 0.08, "Bader_charge_e": 0.87}, "over_the_lowest_form_eV": {"r²SCAN": 0.0}}], "lowest_form_over_the_lowest_state_of_W_here_eV": {"r²SCAN": 0.0, "PBEsol": 0.0, "RPBE": 0.0}}, {"defect": "W in place of Ru, with one Ru vacancy", "searched": {"PET-OMAD": {"starts": 88, "forms": 58, "paths": 183}, "r²SCAN": {"forms": 10, "paths": 12, "further_tops_looked_at": 1}}, "forms": [{"form": "A", "W": {"height_A": -0.99, "neighbours_A": {"C": [2.62], "Ru": [2.67, 2.67, 2.68, 2.71, 2.72, 2.72, 2.75, 2.77], "Si": [2.8, 2.84, 2.84]}, "next_atom_beyond_those_A": 3.83, "Voronoi_volume_A3": 15.6, "from_the_nearest_Ru_site_A": 0.06, "Bader_charge_e": 0.86}, "emptiest_Ru_site_before_it_was_emptied": {"height_A": -1.17, "neighbours_A": {"Si": [2.44], "Ru": [2.56, 2.59, 2.61, 2.67, 2.69, 2.69, 2.72, 2.72, 2.75]}, "next_atom_beyond_those_A": 3.34, "Voronoi_volume_A3": 14.2}, "nearest_atom_to_that_site_now_A": 2.43, "W_to_that_A": 2.79, "over_the_lowest_form_eV": {"r²SCAN": 0.0}}, {"form": "B", "W": {"height_A": -0.95, "neighbours_A": {"C": [2.57], "Ru": [2.67, 2.67, 2.68, 2.74, 2.74, 2.76, 2.76, 2.77, 2.77], "Si": [2.79, 2.8, 2.83]}, "next_atom_beyond_those_A": 3.86, "Voronoi_volume_A3": 14.3, "from_the_nearest_Ru_site_A": 0.09, "Bader_charge_e": 0.86}, "emptiest_Ru_site_before_it_was_emptied": {"height_A": -1.17, "neighbours_A": {"Si": [2.44], "Ru": [2.56, 2.59, 2.61, 2.67, 2.69, 2.69, 2.72, 2.72, 2.75]}, "next_atom_beyond_those_A": 3.34, "Voronoi_volume_A3": 14.2}, "nearest_atom_to_that_site_now_A": 2.43, "W_to_that_A": 4.68, "over_the_lowest_form_eV": {"r²SCAN": 0.03}}, {"form": "C", "W": {"height_A": -1.2, "neighbours_A": {"Ru": [2.51, 2.56, 2.58, 2.63, 2.66, 2.74, 2.81, 2.91], "Si": [2.59, 3.17]}, "next_atom_beyond_those_A": 3.26, "Voronoi_volume_A3": 15.6, "from_the_nearest_Ru_site_A": 0.21, "Bader_charge_e": 0.77}, "emptiest_Ru_site_before_it_was_emptied": {"height_A": -1.17, "neighbours_A": {"Si": [2.44], "Ru": [2.56, 2.59, 2.61, 2.67, 2.69, 2.69, 2.72, 2.72, 2.75]}, "next_atom_beyond_those_A": 3.34, "Voronoi_volume_A3": 14.2}, "nearest_atom_to_that_site_now_A": 2.44, "W_to_that_A": 2.49, "over_the_lowest_form_eV": {"r²SCAN": 0.66}}, {"form": "D", "W": {"height_A": -1.21, "neighbours_A": {"Ru": [2.56, 2.56, 2.57, 2.63, 2.68, 2.71, 2.72, 2.75, 2.76], "Si": [2.6]}, "next_atom_beyond_those_A": 3.27, "Voronoi_volume_A3": 14.4, "from_the_nearest_Ru_site_A": 0.11, "Bader_charge_e": 0.81}, "emptiest_Ru_site_before_it_was_emptied": {"height_A": -1.17, "neighbours_A": {"Si": [2.44], "Ru": [2.56, 2.59, 2.61, 2.67, 2.69, 2.69, 2.72, 2.72, 2.75]}, "next_atom_beyond_those_A": 3.34, "Voronoi_volume_A3": 14.2}, "nearest_atom_to_that_site_now_A": 2.44, "W_to_that_A": 5.35, "over_the_lowest_form_eV": {"r²SCAN": 0.67}}, {"form": "E", "W": {"height_A": -1.23, "neighbours_A": {"Ru": [2.53, 2.54, 2.57, 2.65, 2.67, 2.73, 2.74, 2.8], "Si": [2.6]}, "next_atom_beyond_those_A": 3.34, "Voronoi_volume_A3": 15.6, "from_the_nearest_Ru_site_A": 0.08, "Bader_charge_e": 0.77}, "emptiest_Ru_site_before_it_was_emptied": {"height_A": -1.17, "neighbours_A": {"Si": [2.44], "Ru": [2.56, 2.59, 2.61, 2.67, 2.69, 2.69, 2.72, 2.72, 2.75]}, "next_atom_beyond_those_A": 3.34, "Voronoi_volume_A3": 14.2}, "nearest_atom_to_that_site_now_A": 2.42, "W_to_that_A": 2.72, "over_the_lowest_form_eV": {"r²SCAN": 0.8}}, {"form": "F", "W": {"height_A": -1.21, "neighbours_A": {"Ru": [2.55, 2.56, 2.59, 2.69, 2.69, 2.71, 2.72, 2.73, 2.76], "Si": [2.58]}, "next_atom_beyond_those_A": 3.32, "Voronoi_volume_A3": 14.4, "from_the_nearest_Ru_site_A": 0.06, "Bader_charge_e": 0.75}, "emptiest_Ru_site_before_it_was_emptied": {"height_A": -1.17, "neighbours_A": {"Si": [2.44], "Ru": [2.56, 2.59, 2.61, 2.67, 2.69, 2.69, 2.72, 2.72, 2.75]}, "next_atom_beyond_those_A": 3.34, "Voronoi_volume_A3": 14.2}, "nearest_atom_to_that_site_now_A": 2.44, "W_to_that_A": 4.61, "over_the_lowest_form_eV": {"r²SCAN": 0.92}}], "lowest_form_over_the_lowest_state_of_W_here_eV": {"r²SCAN": 2.03, "PBEsol": 2.18, "RPBE": 1.94}, "main_hops": [{"hop": 1, "between_forms": ["E", "C"], "atoms_that_move_A": [["W", 2.51]], "W_at_the_top": {"height_A": -1.01, "neighbours_A": {"Ru": [2.42, 2.45, 2.52, 2.88, 2.99], "Si": [2.56, 2.87], "C": [2.77]}, "next_atom_beyond_those_A": 3.11, "Voronoi_volume_A3": 17.3, "Bader_charge_e": 0.73}, "top_over_its_two_ends_eV": {"r²SCAN": [1.5, 1.64]}, "top_over_the_lowest_form_eV": {"r²SCAN": 2.3}}, {"hop": 2, "between_forms": ["one that isn't listed", "one that isn't listed"], "atoms_that_move_A": [["Ru", 2.7]], "Ru_at_the_top": {"height_A": -0.73, "neighbours_A": {"Si": [2.33, 2.71, 2.84], "Ru": [2.47, 2.6, 2.62], "C": [2.47]}, "next_atom_beyond_those_A": 3.05, "Voronoi_volume_A3": 16.9, "Bader_charge_e": -0.23}, "top_over_the_lowest_form_eV": {"r²SCAN": 2.38}}, {"hop": 3, "between_forms": ["D", "one that isn't listed"], "atoms_that_move_A": [["Ru", 2.77]], "Ru_at_the_top": {"height_A": -0.85, "neighbours_A": {"Si": [2.36, 2.78], "Ru": [2.44, 2.51, 2.66, 2.93], "C": [2.66]}, "next_atom_beyond_those_A": 3.06, "Voronoi_volume_A3": 17.4, "Bader_charge_e": -0.23}, "top_over_the_lowest_form_eV": {"r²SCAN": 2.39}}, {"hop": 4, "between_forms": ["one that isn't listed", "one that isn't listed"], "atoms_that_move_A": [["Ru", 2.68]], "Ru_at_the_top": {"height_A": -0.68, "neighbours_A": {"Si": [2.32, 2.62, 2.86], "C": [2.43], "Ru": [2.45, 2.6, 2.64]}, "next_atom_beyond_those_A": 3.1, "Voronoi_volume_A3": 16.8, "Bader_charge_e": -0.25}, "top_over_the_lowest_form_eV": {"r²SCAN": 2.39}}, {"hop": 5, "between_forms": ["F", "D"], "atoms_that_move_A": [["Ru", 2.69]], "Ru_at_the_top": {"height_A": -0.74, "neighbours_A": {"Si": [2.31, 2.73, 2.92], "Ru": [2.46, 2.61, 2.65], "C": [2.49]}, "next_atom_beyond_those_A": 3.04, "Voronoi_volume_A3": 17.2, "Bader_charge_e": -0.26}, "top_over_its_two_ends_eV": {"r²SCAN": [1.5, 1.75]}, "top_over_the_lowest_form_eV": {"r²SCAN": 2.42}}], "lowest_route_along_[2-1-10]": {"hops_in_a_repeat": 15, "repeat_A": {"[2-1-10]": 2.7, "[01-10]": 4.69}, "highest_hop": 5, "migration_barrier_eV": {"r²SCAN": 2.42, "PBEsol": 2.41, "RPBE": 2.21}}, "lowest_route_along_[01-10]": {"hops_in_a_repeat": 15, "repeat_A": {"[2-1-10]": 2.7, "[01-10]": 4.69}, "highest_hop": 5, "migration_barrier_eV": {"r²SCAN": 2.42, "PBEsol": 2.41, "RPBE": 2.21}}}, {"defect": "W as an interstitial, or on a site beside an interstitial Ru atom", "not_calculated": "The learned potential put this defect's forms, and any routes that it found, over 1 eV above another's."}], "result": {"in the perfect crystal": {"carried_in_r²SCAN_by": "W in place of Ru, with one Ru vacancy", "activation_energy_eV": {"r²SCAN": 5.27, "PBEsol": 5.56, "RPBE": 4.9}}, "along [2-1-10]": {"carried_in_r²SCAN_by": "W in place of Ru, with one Ru vacancy", "activation_energy_eV": {"r²SCAN": 4.45, "PBEsol": 4.59, "RPBE": 4.15}}, "along [01-10]": {"carried_in_r²SCAN_by": "W in place of Ru, with one Ru vacancy", "activation_energy_eV": {"r²SCAN": 4.45, "PBEsol": 4.59, "RPBE": 4.15}}, "segregation_energy_eV_negative_if_bound": {"r²SCAN": -0.33, "PBEsol": -0.38, "RPBE": -0.27}, "easiest_top_over_the_lowest_state_in_the_perfect_crystal_eV": {"r²SCAN": 4.13, "PBEsol": 4.21, "RPBE": 3.88}, "easiest_direction_less_the_perfect_crystal_eV": {"r²SCAN": -0.81, "PBEsol": -0.97, "RPBE": -0.75}, "agreement": "The methods agree on the sign. In r²SCAN, PBEsol and RPBE the activation energy is lower along the interface. They span 0.22 eV, or 23% of the largest.", "with_the_segregation_energy_counted": {"about": "That difference plus the segregation energy is the change in the activation energy of the flux of W, while it's dilute and in equilibrium with the perfect crystal. A strongly bound one soon fills its sites, and then gains less.", "easiest_direction_less_the_perfect_crystal_eV": {"r²SCAN": -1.14, "PBEsol": -1.35, "RPBE": -1.03}, "agreement": "The methods agree on the sign. In r²SCAN, PBEsol and RPBE that flux has a lower activation energy along the interface. They span 0.32 eV, or 24% of the largest."}, "log10_rates": {"about": "The common logarithm of (kT/h) exp(−E/kT), per second, with that activation energy as E. The prefactor is assumed, and entropies and correlation are left out, so it may be off by a few powers of ten.", "at_100_C": {"easiest direction": {"r²SCAN": -47.2, "PBEsol": -49.1, "RPBE": -43.2, "spread": 5.9}, "perfect crystal": {"r²SCAN": -58.3, "PBEsol": -62.2, "RPBE": -53.3, "spread": 8.9}}, "at_400_C": {"easiest direction": {"r²SCAN": -20.2, "PBEsol": -21.2, "RPBE": -17.9, "spread": 3.3}, "perfect crystal": {"r²SCAN": -26.3, "PBEsol": -28.5, "RPBE": -23.5, "spread": 5.0}}}}, "structures": {"of": "W in place of Ru, with one Ru vacancy, at the interface, relaxed in r²SCAN", "cell_A": [[8.1126, 4.6838, 0.0], [-8.1126, 4.6838, 0.0], [0.0, 0.0, 25.0647]], "interface_at_z_A": 12.53, "symbols": "Si Si Si C C C Si Si Si C C C Si Si Si C C C Ru Ru Ru Ru Ru Ru Ru Ru Ru Ru Ru Ru Si Si Si C C C Si Si Si C C C Si Si Si C C C Si Si Si C C C Si Si Si C C C Si Si Si C C C Si Si Si C C C Si Si Si C C C Si Si Si C C C Ru Ru Ru Ru Ru Ru Ru Ru Ru Ru Ru Ru Ru Ru Ru Ru Ru Ru Ru Ru Ru Ru Ru Ru Ru Ru Ru Ru Ru Ru Ru Ru Ru Ru Ru Ru Ru Ru Ru Ru Ru Ru Ru Ru Ru Ru Ru Ru Ru Ru Ru Ru Ru Ru Ru Ru Ru Ru Ru Ru Ru Ru Ru Ru Ru Ru Ru Ru Ru Ru W", "lowest_form_A": [[2.74, 1.61, 21.24], [0.05, 0.05, 21.24], [0.04, 3.16, 21.24], [-1.76, 3.17, 21.89], [0.94, 1.61, 21.71], [3.65, 0.05, 21.92], [0.03, 6.3, 21.24], [-2.66, 4.74, 21.24], [-2.66, 7.84, 21.24], [-4.46, 7.85, 21.89], [-1.76, 6.29, 21.71], [0.94, 4.73, 21.92], [5.44, 6.3, 21.24], [2.75, 4.74, 21.24], [2.75, 7.84, 21.24], [0.94, 7.85, 21.89], [3.65, 6.29, 21.71], [6.35, 4.73, 21.92], [-0.41, 3.94, 23.75], [0.94, 1.61, 23.8], [3.64, 1.61, 23.75], [2.3, 3.95, 23.75], [-3.11, 8.63, 23.75], [-1.76, 6.29, 23.8], [0.94, 6.29, 23.75], [-0.4, 8.64, 23.75], [2.3, 8.63, 23.75], [3.65, 6.29, 23.8], [6.34, 6.29, 23.75], [5.0, 8.64, 23.75], [2.83, 1.62, 13.65], [-2.69, 4.7, 13.66], [0.02, 3.25, 13.65], [-1.74, 3.2, 14.37], [0.95, 1.62, 14.16], [3.66, 0.08, 14.38], [3.66, 0.07, 16.23], [-1.75, 3.19, 16.23], [0.95, 1.62, 16.15], [-0.83, 1.62, 16.82], [1.84, 0.07, 16.82], [1.85, 3.17, 16.8], [1.85, 3.17, 18.7], [-0.84, 1.62, 18.72], [1.84, 0.06, 18.71], [0.04, 0.04, 19.33], [0.04, 3.2, 19.33], [2.77, 1.62, 19.33], [0.11, 6.31, 13.65], [-5.34, 9.46, 13.61], [-2.66, 7.92, 13.65], [-4.46, 7.9, 14.29], [-1.75, 6.31, 14.2], [1.0, 4.75, 14.31], [0.97, 4.75, 16.2], [-4.46, 7.88, 16.19], [-1.75, 6.31, 16.16], [-3.54, 6.32, 16.81], [-0.84, 4.76, 16.81], [-0.86, 7.85, 16.83], [-0.86, 7.85, 18.72], [-3.55, 6.31, 18.71], [-0.85, 4.75, 18.71], [-2.67, 4.73, 19.32], [-2.66, 7.88, 19.33], [0.07, 6.3, 19.33], [5.54, 6.32, 13.67], [0.0, 9.35, 13.67], [2.73, 7.95, 13.67], [0.95, 7.86, 14.37], [3.68, 6.35, 14.22], [6.36, 4.75, 14.38], [6.36, 4.74, 16.23], [0.95, 7.86, 16.23], [3.66, 6.32, 16.17], [1.87, 6.31, 16.82], [4.55, 4.76, 16.82], [4.56, 7.86, 16.83], [4.55, 7.86, 18.72], [1.86, 6.3, 18.71], [4.55, 4.75, 18.71], [2.74, 4.72, 19.33], [2.74, 7.88, 19.33], [5.47, 6.3, 19.33], [0.94, 0.03, 0.77], [-0.42, 2.39, 0.77], [2.3, 2.39, 0.77], [3.64, 0.04, 0.78], [-0.42, 3.94, 2.9], [0.94, 1.6, 2.92], [3.64, 1.6, 2.9], [2.29, 3.94, 2.91], [-0.42, 2.37, 5.06], [0.93, 0.02, 5.05], [3.64, 0.03, 5.07], [2.29, 2.37, 5.04], [0.94, 1.59, 7.2], [-0.42, 3.94, 7.19], [2.28, 3.93, 7.19], [3.63, 1.59, 7.19], [-0.4, 2.37, 9.31], [0.92, 0.03, 9.31], [3.63, 0.0, 9.3], [2.27, 2.39, 9.34], [-0.4, 3.89, 11.36], [3.59, 1.55, 11.36], [-1.76, 4.71, 0.77], [-3.13, 7.07, 0.77], [-0.4, 7.08, 0.77], [0.94, 4.72, 0.77], [-3.12, 8.62, 2.9], [-1.77, 6.28, 2.92], [0.93, 6.28, 2.9], [-0.42, 8.63, 2.9], [-3.13, 7.06, 5.06], [-1.78, 4.71, 5.04], [0.93, 4.71, 5.06], [-0.42, 7.06, 5.04], [-1.78, 6.27, 7.2], [-3.15, 8.62, 7.2], [-0.43, 8.61, 7.19], [0.93, 6.27, 7.19], [-3.14, 7.05, 9.33], [-1.79, 4.72, 9.31], [0.94, 4.68, 9.31], [-0.43, 7.03, 9.31], [-1.8, 6.27, 11.53], [-3.09, 8.6, 11.36], [-0.41, 8.63, 11.37], [0.88, 6.25, 11.36], [3.65, 4.71, 0.77], [2.28, 7.07, 0.77], [5.0, 7.08, 0.77], [6.35, 4.73, 0.78], [2.29, 8.62, 2.9], [3.64, 6.28, 2.92], [6.34, 6.28, 2.9], [4.99, 8.62, 2.9], [2.28, 7.05, 5.06], [3.64, 4.71, 5.04], [6.34, 4.71, 5.07], [4.99, 7.06, 5.04], [3.63, 6.25, 7.2], [2.28, 8.61, 7.19], [4.98, 8.6, 7.2], [6.34, 6.27, 7.19], [2.29, 7.01, 9.32], [3.58, 4.7, 9.34], [6.34, 4.7, 9.3], [4.96, 7.03, 9.3], [3.58, 6.22, 11.67], [2.31, 8.56, 11.36], [5.01, 8.64, 11.37], [6.27, 6.26, 11.36], [0.92, 1.57, 11.55]], "top_of_the_easiest_route_A": [[2.74, 1.61, 21.24], [0.05, 0.05, 21.24], [0.04, 3.16, 21.24], [-1.76, 3.17, 21.89], [0.94, 1.61, 21.71], [3.65, 0.05, 21.92], [0.03, 6.3, 21.24], [-2.66, 4.74, 21.24], [-2.66, 7.84, 21.24], [-4.46, 7.85, 21.89], [-1.76, 6.29, 21.71], [0.94, 4.73, 21.92], [5.44, 6.3, 21.24], [2.75, 4.74, 21.24], [2.75, 7.84, 21.24], [0.94, 7.85, 21.89], [3.65, 6.29, 21.71], [6.35, 4.73, 21.92], [-0.41, 3.94, 23.75], [0.94, 1.61, 23.8], [3.64, 1.61, 23.75], [2.3, 3.95, 23.75], [-3.11, 8.63, 23.75], [-1.76, 6.29, 23.8], [0.94, 6.29, 23.75], [-0.4, 8.64, 23.75], [2.3, 8.63, 23.75], [3.65, 6.29, 23.8], [6.34, 6.29, 23.75], [5.0, 8.64, 23.75], [2.7, 1.77, 13.71], [-2.68, 4.73, 13.62], [0.02, 3.23, 13.75], [-1.78, 3.21, 14.36], [0.91, 1.65, 14.32], [3.62, 0.12, 14.21], [3.62, 0.1, 16.15], [-1.78, 3.21, 16.22], [0.92, 1.64, 16.22], [-0.87, 1.65, 16.84], [1.83, 0.08, 16.8], [1.83, 3.19, 16.84], [1.84, 3.18, 18.73], [-0.86, 1.63, 18.73], [1.84, 0.07, 18.71], [0.03, 0.05, 19.32], [0.03, 3.2, 19.34], [2.76, 1.62, 19.33], [0.09, 6.32, 13.64], [-5.43, 9.42, 13.64], [-2.69, 7.96, 13.66], [-4.47, 7.93, 14.36], [-1.77, 6.34, 14.19], [0.93, 4.78, 14.39], [0.93, 4.77, 16.24], [-4.48, 7.9, 16.22], [-1.77, 6.32, 16.15], [-3.57, 6.32, 16.78], [-0.88, 4.78, 16.82], [-0.87, 7.87, 16.8], [-0.86, 7.86, 18.7], [-3.56, 6.31, 18.7], [-0.87, 4.76, 18.72], [-2.68, 4.73, 19.32], [-2.68, 7.88, 19.32], [0.06, 6.31, 19.33], [5.51, 6.32, 13.65], [-0.0, 9.43, 13.66], [2.72, 7.92, 13.54], [0.96, 7.9, 14.28], [3.65, 6.34, 14.17], [6.35, 4.78, 14.38], [6.34, 4.77, 16.23], [0.94, 7.89, 16.18], [3.63, 6.33, 16.14], [1.85, 6.33, 16.81], [4.53, 4.78, 16.82], [4.51, 7.89, 16.78], [4.53, 7.87, 18.7], [1.85, 6.32, 18.71], [4.54, 4.76, 18.71], [2.73, 4.74, 19.33], [2.73, 7.89, 19.33], [5.46, 6.31, 19.33], [0.95, 0.03, 0.77], [-0.42, 2.38, 0.78], [2.31, 2.38, 0.77], [3.65, 0.04, 0.77], [-0.4, 3.93, 2.92], [0.96, 1.58, 2.92], [3.66, 1.58, 2.91], [2.3, 3.92, 2.9], [-0.4, 2.35, 5.05], [0.96, 0.01, 5.06], [3.66, 0.01, 5.06], [2.31, 2.35, 5.06], [0.98, 1.56, 7.2], [-0.39, 3.9, 7.2], [2.32, 3.87, 7.21], [3.67, 1.55, 7.21], [-0.38, 2.32, 9.31], [1.01, -0.01, 9.41], [3.66, -0.02, 9.29], [2.34, 2.24, 9.4], [0.79, 1.63, 11.59], [2.33, 3.87, 11.39], [-1.75, 4.71, 0.77], [-3.12, 7.07, 0.77], [-0.4, 7.07, 0.77], [0.95, 4.72, 0.78], [-3.1, 8.61, 2.9], [-1.75, 6.27, 2.92], [0.95, 6.27, 2.9], [-0.4, 8.61, 2.9], [-3.11, 7.04, 5.04], [-1.74, 4.7, 5.06], [0.96, 4.69, 5.07], [-0.39, 7.04, 5.06], [-1.74, 6.27, 7.19], [-3.11, 8.58, 7.2], [-0.37, 8.59, 7.22], [0.96, 6.26, 7.19], [-3.12, 7.01, 9.34], [-1.76, 4.71, 9.28], [0.99, 4.67, 9.28], [-0.4, 7.0, 9.33], [-1.84, 6.25, 11.59], [-3.06, 8.61, 11.35], [-0.45, 8.6, 11.37], [0.91, 6.23, 11.36], [3.65, 4.71, 0.77], [2.29, 7.07, 0.77], [5.01, 7.07, 0.77], [6.36, 4.72, 0.78], [2.3, 8.61, 2.92], [3.66, 6.27, 2.92], [6.36, 6.27, 2.9], [5.01, 8.61, 2.9], [2.3, 7.04, 5.04], [3.66, 4.69, 5.06], [6.37, 4.69, 5.06], [5.01, 7.03, 5.06], [3.65, 6.24, 7.2], [2.32, 8.59, 7.2], [5.02, 8.57, 7.15], [6.36, 6.24, 7.19], [2.32, 7.05, 9.32], [3.66, 4.69, 9.31], [6.37, 4.67, 9.26], [4.98, 6.99, 9.29], [3.6, 6.29, 11.61], [3.22, 9.96, 11.8], [5.15, 8.51, 11.32], [6.28, 6.2, 11.34], [-0.35, 3.94, 11.31]]}, "run_times": ["search for forms and paths on the learned potential PET-OMAD, 8 runs (155 to 156 atoms): 2 to 165 s each on 8 vCPUs (AMD EPYC, Intel Xeon).", "search for forms and paths on the learned potential PET-OMAD, 2 runs (155 to 157 atoms): 749 to 4,578 s each on 16 vCPUs (AMD EPYC, Intel Xeon).", "force constants on the learned potential PET-OMAD, from which DFT's optimiser starts, 8 runs (155 to 156 atoms): 24 to 118 s each on 8 vCPUs (AMD EPYC, Intel Xeon).", "r²SCAN relaxations of forms, paths and saddles in the DFT code, 11 runs (155 to 156 atoms): 11 to 126 s each on one H100.", "r²SCAN single point, with a search for lower electronic states, in the DFT code, 12 runs (155 to 156 atoms): 44 to 62 s each on one H100.", "PBEsol stresses of the perfect crystal, for its lattice, in the DFT code (2 atoms): 13 s on 16 vCPUs (AMD EPYC).", "PBEsol single point, with a search for lower electronic states, in the DFT code, 5 runs (155 to 156 atoms): 23 to 28 s each on one H100.", "RPBE stresses of the perfect crystal, for its lattice, in the DFT code (2 atoms): 13 s on 16 vCPUs (AMD EPYC).", "RPBE single point, with a search for lower electronic states, in the DFT code, 5 runs (155 to 156 atoms): 24 to 28 s each on one H100.", "r²SCAN single point, with a search for lower electronic states, in the DFT code (156 atoms): 41 s on one H200.", "PBEsol single point, with a search for lower electronic states, in the DFT code (156 atoms): 254 s on 16 vCPUs (AMD EPYC).", "RPBE single point, with a search for lower electronic states, in the DFT code (156 atoms): 266 s on 16 vCPUs (AMD EPYC).", "search for forms and paths on the learned potential PET-MAD, 9 runs (95 to 97 atoms): 2 to 2,807 s each on 8 vCPUs (AMD EPYC, Intel Xeon).", "r²SCAN relaxations of forms, paths and saddles in the DFT code, 18 runs (95 to 96 atoms): 200 to 1,096 s each on 8 vCPUs (AMD EPYC, Intel Xeon).", "r²SCAN single point, with a search for lower electronic states, in the DFT code, 10 runs (95 to 96 atoms): 676 to 2,113 s each on 8 vCPUs (AMD EPYC, AMD EPYC 9755, Intel Xeon).", "PBEsol single point, with a search for lower electronic states, in the DFT code, 5 runs (95 to 96 atoms): 264 to 472 s each on 8 vCPUs (AMD EPYC, AMD EPYC 9755).", "RPBE single point, with a search for lower electronic states, in the DFT code, 5 runs (95 to 96 atoms): 291 to 466 s each on 8 vCPUs (AMD EPYC, AMD EPYC 9755)."]}